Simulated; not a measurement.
{"title": "Ordered monolayers of R–NH₂ (R = octyl) on bare Ti(0001)", "method": "Plane-wave PAW DFT in VASP 6.6.1, at 0 K with no vibrations. rev-vdW-DF2 relaxed the structures, and r²SCAN+rVV10, optB88-vdW and BEEF-vdW are single points on those. The three vdW-DFs use VASP's recommended PAW datasets at 500 eV, and r²SCAN+rVV10 harder ones at 600 eV. The single points have real-space projectors, a dipole correction and on a metal a finer mesh of k-points than the relaxations. Smearing is Gaussian, of 0.15 eV on a metal and otherwise 0.03, and energies are extrapolated to none. At each density, rigid molecules with extended chains were packed from random starts, the learned potential PET-MAD-S with D3 relaxed and varied the best of those, and DFT relaxed the lowest few. The free molecule is the lowest of up to four conformers, with its chain extended.", "known_errors": "This kind of calculation missed our marks against measured monolayers, each of which was compared at its measured density, or else at the one with the lowest energy per molecule. For 33 layers the change of work function was off by 0.5 to 0.6 eV (69 to 87%, by the functional), mostly too negative, which is about as poor as guessing one value. Only 8 of those were measured from a clean face, and there rev-vdW-DF2 was off by 0.4 eV (56%). The tilts of 22 were off by 23° (109%), mostly too large. The thicknesses of 13 were off by 18%, and the densities of 18 by 19%, both mostly too small. The energies are unchecked. A second, harder search of 55 random layers found a packing over 0.1 eV lower for 3 of them, by up to 0.3 eV (16%). It moved their changes of work function, which depend strongly on the packing, by about 0.14 eV (12%) on average, and by up to 1.6 eV. Finer k-points moved 16 layers' energies by at most 0.02 eV (0.3% on average). The layer is a perfect crystal with at most three molecules in its cell, on a flat face. So small a cell can space the heads unevenly, which overstates a layer's crowding. A real layer has disordered chains, domains and pinholes, and may rebuild the face, as thiolates do on Cu, Ag and Au by binding adatoms. The search started from the stated form of the head, with acidic protons free to move, so another form may be lower. No barrier to forming the layer, or to its falling apart, was calculated. The energies leave out the entropy that a gas loses on binding, and any solvent, so they don't by themselves say which density forms. ", "face": {"name": "bare Ti(0001)", "made": "The slab was cut from the bulk crystal, with 4 atomic layers. The lowest 2 are held at the bulk's places. It keeps the lattice constants of r²SCAN+rVV10, and was relaxed again in each layer's own cell.", "caveat": "This slab's lowest state is magnetic in r²SCAN+rVV10, and more weakly so in RPBE, which wasn't checked against a measurement. The values here are with no spin."}, "molecule": {"formula": "C₈H₁₉N", "smiles": "NCCCCCCCC", "R": "octyl"}, "equation": "R–NH₂ → RNH₂*", "notation": "* marks what is on the face, and a negative energy is downhill from the clean face and the gas. A tilt is from the face's normal, and the thickness runs from the clean face's highest atom to each molecule's highest, both other than H, and is averaged over the cell's molecules. The change of work function is that of the vacuum level over the face, against that under the slab.", "layers": [{"molecules_per_nm²": 5.39, "area_per_molecule_Å²": 18.6, "molecules_in_the_cell": 2, "k_points": "6×9", "energy_of_the_equation_per_molecule_eV": {"rev-vdW-DF2": -1.53, "r²SCAN+rVV10": -1.63, "optB88-vdW": -1.82, "BEEF-vdW": -1.11}, "energy_per_area_in_rev-vdW-DF2_eV_per_nm²": -8.2, "change_of_work_function_eV": {"rev-vdW-DF2": -2.93, "r²SCAN+rVV10": -3.22, "optB88-vdW": -2.92}, "work_function_of_the_clean_slab_eV": {"rev-vdW-DF2": 4.59, "r²SCAN+rVV10": 4.63, "optB88-vdW": 4.58, "BEEF-vdW": 4.53}, "tilt_of_each_tail_degrees": [25, 17], "thickness_Å": 12.0, "gauche_bonds_within_the_cell's_tails": 0, "each_molecule's_bonds_to_the_face_Å": ["N–Ti 2.26", "N–Ti 2.27"], "packings_relaxed_with_the_potential": 80, "DFT's_other_packings_above_it_eV_per_molecule": [0.0, 0.04], "doubts": ["Some of these results are doubtful; see the notes after them."], "notes_on_the_results": {"doubts": ["A run with spin in rev-vdW-DF2, on the relaxations' k-points, kept 2.7 μB a cell, which the values leave out."]}}, {"molecules_per_nm²": 4.49, "area_per_molecule_Å²": 22.3, "molecules_in_the_cell": 1, "k_points": "9×9", "energy_of_the_equation_per_molecule_eV": {"rev-vdW-DF2": -1.69, "r²SCAN+rVV10": -1.82, "optB88-vdW": -1.97, "BEEF-vdW": -1.38}, "energy_per_area_in_rev-vdW-DF2_eV_per_nm²": -7.6, "change_of_work_function_eV": {"rev-vdW-DF2": -2.71, "r²SCAN+rVV10": -2.95, "optB88-vdW": -2.72}, "work_function_of_the_clean_slab_eV": {"rev-vdW-DF2": 4.59, "r²SCAN+rVV10": 4.62, "optB88-vdW": 4.58, "BEEF-vdW": 4.53}, "tilt_of_each_tail_degrees": [37], "thickness_Å": 10.8, "gauche_bonds_within_the_cell's_tails": 0, "each_molecule's_bonds_to_the_face_Å": ["N–Ti 2.24"], "packings_relaxed_with_the_potential": 58, "DFT's_other_packings_above_it_eV_per_molecule": [0.01, 0.03], "doubts": ["Some of these results are doubtful; see the notes after them."], "notes_on_the_results": {"doubts": ["A run with spin in rev-vdW-DF2, on the relaxations' k-points, kept 2.3 μB a cell, which the values leave out."]}}, {"molecules_per_nm²": 3.85, "area_per_molecule_Å²": 26.0, "molecules_in_the_cell": 2, "k_points": "4×8", "energy_of_the_equation_per_molecule_eV": {"rev-vdW-DF2": -1.73, "r²SCAN+rVV10": -1.88, "optB88-vdW": -2.01, "BEEF-vdW": -1.36}, "energy_per_area_in_rev-vdW-DF2_eV_per_nm²": -6.6, "change_of_work_function_eV": {"rev-vdW-DF2": -2.42, "r²SCAN+rVV10": -2.63, "optB88-vdW": -2.43}, "work_function_of_the_clean_slab_eV": {"rev-vdW-DF2": 4.58, "r²SCAN+rVV10": 4.62, "optB88-vdW": 4.58, "BEEF-vdW": 4.53}, "tilt_of_each_tail_degrees": [50, 50], "thickness_Å": 9.2, "gauche_bonds_within_the_cell's_tails": 0, "each_molecule's_bonds_to_the_face_Å": ["N–Ti 2.23", "N–Ti 2.22"], "packings_relaxed_with_the_potential": 80, "DFT's_other_packings_above_it_eV_per_molecule": [0.14], "doubts": ["Some of these results are doubtful; see the notes after them."], "notes_on_the_results": {"doubts": ["A run with spin in rev-vdW-DF2, on the relaxations' k-points, kept 4.1 μB a cell, which the values leave out."]}}], "between_the_densities": {"molecules_per_nm²_with_the_lowest_energy_per_molecule": {"rev-vdW-DF2": 3.85, "r²SCAN+rVV10": 3.85, "optB88-vdW": 3.85, "BEEF-vdW": 4.49}, "one_density_is_within_0.05_eV_of_the_lowest_in_every_method": true, "energy_of_each_added_molecule_eV": {"from 3.85 to 4.49 per nm²": {"rev-vdW-DF2": -1.5, "r²SCAN+rVV10": -1.5, "optB88-vdW": -1.7, "BEEF-vdW": -1.5}, "from 4.49 to 5.39 per nm²": {"rev-vdW-DF2": -0.7, "r²SCAN+rVV10": -0.7, "optB88-vdW": -1.1, "BEEF-vdW": 0.2}}, "note": "An added molecule's energy is a small difference between two layers, which magnifies their errors several times."}, "structure_of_one_layer": {"molecules_per_nm²": 4.49, "cell_Å": [[4.391, 2.535, 0.0], [-4.391, 2.535, 0.0], [0.0, 0.0, 36.0]], "atoms_Å": ["Ti 0.00 1.69 1.00 held", "Ti 1.46 0.85 3.31 held", "Ti 0.08 1.63 5.68", "Ti -2.96 3.35 8.24", "Ti 2.93 1.69 1.00 held", "Ti 0.00 3.38 3.31 held", "Ti -1.56 4.18 5.69", "Ti -0.00 3.37 7.73", "Ti -2.93 1.69 1.00 held", "Ti -1.46 0.85 3.31 held", "Ti 1.47 4.32 5.68", "Ti 2.92 3.38 7.75", "N 1.61 1.00 10.47", "C 0.67 1.81 11.26", "C 1.19 2.25 12.63", "C 0.22 3.21 13.31", "C 0.73 3.75 14.65", "C -0.25 4.72 15.31", "C 0.23 5.28 16.64", "C -0.78 6.22 17.31", "C -0.31 6.76 18.65", "H 2.55 1.44 10.44", "H 1.72 0.05 10.85", "H -0.28 1.25 11.34", "H 0.44 2.71 10.65", "H 1.38 1.36 13.27", "H 2.17 2.74 12.49", "H -0.75 2.70 13.47", "H 0.01 4.05 12.63", "H 0.94 2.92 15.34", "H 1.70 4.26 14.49", "H -0.46 5.56 14.61", "H -1.22 4.21 15.45", "H 1.19 5.82 16.50", "H 0.46 4.45 17.33", "H -1.73 5.67 17.44", "H -1.00 7.06 16.62", "H 0.63 7.33 18.55", "H -0.12 5.94 19.37", "H -1.06 7.43 19.11"]}, "run_times": ["rev-vdW-DF2 relaxation of a molecule in VASP, with the learned potential PET-MAD-S choosing the steps, 2 runs (28 atoms): 209 to 240 s each on 32 vCPUs (AMD EPYC, Intel Xeon).", "single points of a molecule in VASP, in rev-vdW-DF2, optB88-vdW, BEEF-vdW (28 atoms): 288 s on 32 vCPUs (AMD EPYC).", "single points of a molecule in VASP, in r²SCAN+rVV10 (28 atoms): 267 s on 32 vCPUs (AMD EPYC).", "search over packings with the learned potential PET-MAD-S and D3, 2 runs (76 to 84 atoms): 315 to 351 s each on 32 vCPUs (AMD EPYC, Intel Xeon).", "rev-vdW-DF2 relaxation in VASP, with the learned potential PET-MAD-S choosing the steps, 6 runs (76 to 84 atoms): 1,693 to 3,456 s each on 32 vCPUs (AMD EPYC).", "rev-vdW-DF2 relaxation in VASP, with the learned potential PET-MAD-S choosing the steps, 10 runs (12 to 40 atoms): 823 to 4,245 s each on 16 vCPUs (AMD EPYC, Intel Xeon).", "single points in VASP, in rev-vdW-DF2, optB88-vdW, BEEF-vdW, 2 runs (76 to 84 atoms): 2,053 to 3,445 s each on 32 vCPUs (Intel Xeon).", "single points in VASP, in r²SCAN+rVV10, 6 runs (12 to 84 atoms): 3,757 to 11,862 s each on 32 vCPUs (AMD EPYC).", "single points in VASP, in rev-vdW-DF2, with spin, 2 runs (76 to 84 atoms): 1,485 to 1,568 s each on 32 vCPUs (AMD EPYC).", "single points in VASP, in rev-vdW-DF2, optB88-vdW, BEEF-vdW, 4 runs (12 to 40 atoms): 2,209 to 6,027 s each on 16 vCPUs (AMD EPYC, Intel Xeon).", "search over packings with the learned potential PET-MAD-S and D3 (40 atoms): 275 s on 16 vCPUs (AMD EPYC).", "single points in VASP, in rev-vdW-DF2, with spin (40 atoms): 1,509 s on 16 vCPUs (AMD EPYC)."]}